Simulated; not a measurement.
{"property": "nucleation of a metal on a surface: a small cluster, flat against heaped", "metal": "W", "atoms": 3, "substrate": "monolayer 1T-HfS₂", "series": ["W clusters on monolayer 1T-HfS₂, by the number of atoms", "Clusters of 3 atoms on monolayer 1T-HfS₂, by the metal", "Clusters of 3 W atoms, by the substrate"], "slab": "It's one free-standing layer. Its cell has 48 atoms.", "method": "Plane-wave PAW DFT, with a dipole correction, a 2×2 k-mesh and 0.03 eV of Gaussian smearing, from which the energies are extrapolated to none. r²SCAN+rVV10 (cutoff 450 eV) chose the structures. PBEsol (420 eV) and rev-vdW-DF2 (420 eV) relaxed those again wherever they give a value, with no wider search. Each of these has its own lattice constant. In the DFT code each final energy had a search for lower electronic states with collinear spins, which doesn't try every magnetic order. There is no spin–orbit, zero-point or thermal term, and no vibrations were calculated. The free atom is in each method's lowest state, which needn't be the real atom's.", "search": "The learned potentials PET-MAD-S v1.6.0 and PET-OMat-S v1.0.0 (with D3) and a third one relaxed 390 random, grown and altered starts, and any that split or came within 4.3 Å of its periodic image was dropped. r²SCAN+rVV10 at 450 eV on a 1×1 k-mesh shifted off Γ began to relax 21 of their low structures, and went on with 7, of which 4 had the full settings. A potential also chose some of the relaxations' steps, but every structure here ends on DFT's own forces (at most 0.06 eV/Å, or 0.08 in the other relaxed methods).", "definitions": "A cluster is heaped if an atom sits on top of others, or stands over 1.2 Å above one and clearly further from the slab, so an upright one counts. Any other is called flat, and can be tilted, puckered or even three-dimensional. Either may be a saddle. One under which a bond of the slab has parted counts apart, as reacted. Reactions, alloying and defects weren't searched for. But for their difference, the energies are of the lower of flat and heaped, and a positive binding is a gain.", "known_errors": "This method missed our own marks against measurements. In r²SCAN+rVV10, dimers' binding on metals had a median error of 47% (0.09 eV; always guessing the measured median gives 34%), too strong in 6 of 14, with the right sign in 10 of 11 changes over 0.1 eV. Lone atoms' binding, nearly all on metals, had a median error of 26% (0.53 eV; always guessing the measured median gives 15%), too strong in 21 of 26, with the right sign in 48 of 62 changes over 0.1 eV. Whether the flat cluster of six is the lower gave the observed wetting in 50 of 59 pairs, and wrongly said 'wets' in 9 and 'does not wet' in 0, while guessing that metals alone are wetted gets 50. No nitride, silica or passivated face was among these. A search of twice the effort from another seed, on 25 random pairs of this sort, ended over 0.1 eV lower for 8 of 129 structures and as much higher for 1 (by at most 1.2 eV, or 11% of that one's binding against free atoms). It found 6 forms that the first hadn't, and missed 3. With a denser mesh (and a metal one layer thicker) or a wider sheet, the binding per atom of 12 clusters of four against free atoms moved by at most 0.09 eV (2%). Heaped less flat moved by at most 0.11 eV (10% of its mean size), but for one case whose new search missed the lowest heap, by 2.0 eV.", "doubts": ["Some of these results are doubtful; see the notes after them."], "energies_eV": {"heaped less flat, for the whole cluster (positive if flat is lower)": {"r²SCAN+rVV10": -0.39, "PBEsol": -0.34, "rev-vdW-DF2": -0.48}, "binding per atom, against lone adatoms": {"r²SCAN+rVV10": 0.25, "PBEsol": 0.12, "rev-vdW-DF2": 0.26}, "binding of the last atom, against a lone adatom": {"r²SCAN+rVV10": 1.5, "PBEsol": 1.3, "rev-vdW-DF2": 1.43}, "energy per atom over the bulk metal": {"r²SCAN+rVV10": 3.77, "PBEsol": 3.35, "rev-vdW-DF2": 3.37}, "binding per atom, against free atoms": {"r²SCAN+rVV10": 4.58, "PBEsol": 5.8, "rev-vdW-DF2": 5.36}}, "agreement_on_the_sign": {"heaped less flat, for the whole cluster (positive if flat is lower)": "all 3 methods agree", "binding per atom, against lone adatoms": "all 3 methods agree"}, "reacted_over_the_lowest_intact_in_r²SCAN+rVV10_eV": -3.16, "structures_in_r²SCAN+rVV10": {"surface_cell_ang": [[14.53, 0.0], [7.27, 12.59]], "flat": {"shape": "planar", "raised_atoms": 0, "distances_between_neighbours_ang": [2.49, 2.49, 2.49], "each_atom's_nearest_in_the_slab_ang": ["S 2.36, S 2.36", "S 2.36, S 2.36", "S 2.36, S 2.37"], "heights_over_the_clean_slab's_highest_atom_but_H_ang": [1.06, 1.06, 1.07], "largest_move_of_a_slab_atom_but_H_ang": 0.35, "bader_charge_e": 1.69, "atoms'_Hirshfeld_moments_muB": [0.0, 0.0, 0.0], "moment_of_the_cell_muB": 0.0, "highest_filled_and_lowest_empty_level_on_the_mesh_from_the_vacuum_eV": [-4.7, -4.39], "binding_within_the_cluster_lifted_off_and_frozen_eV": 6.94, "binding_of_that_frozen_cluster_to_the_slab_eV": 6.43, "distance_to_its_periodic_image_ang": 12.0, "atoms_from_its_middle_ang": ["W 0.00 -1.44 0.00", "W 1.25 0.72 0.00", "W -1.25 0.72 0.00"], "nearest_slab_atoms_ang": ["S 0.00 2.44 -1.03", "S 2.12 -1.22 -1.02", "S -2.12 -1.22 -1.03", "S 3.47 2.00 -0.97", "S 0.00 -4.01 -0.97", "S -3.48 2.01 -0.97", "Hf -1.81 1.04 -2.71", "Hf 0.00 -2.09 -2.72", "Hf 1.81 1.04 -2.72"]}, "heaped": {"shape": "planar", "raised_atoms": 1, "distances_between_neighbours_ang": [2.34, 2.35, 2.9], "each_atom's_nearest_in_the_slab_ang": ["S 3.21", "S 2.33, S 2.34, S 2.51", "S 2.33, S 2.34, S 2.51"], "heights_over_the_clean_slab's_highest_atom_but_H_ang": [2.72, 0.88, 0.88], "largest_move_of_a_slab_atom_but_H_ang": 0.42, "bader_charge_e": 1.42, "atoms'_Hirshfeld_moments_muB": [1.0, -0.5, -0.5], "moment_of_the_cell_muB": -1.0, "work_function_eV": 4.4, "binding_within_the_cluster_lifted_off_and_frozen_eV": 7.12, "binding_of_that_frozen_cluster_to_the_slab_eV": 6.64, "distance_to_its_periodic_image_ang": 11.6, "atoms_from_its_middle_ang": ["W -0.03 -0.02 1.23", "W -0.71 1.27 -0.61", "W 0.74 -1.25 -0.61"], "nearest_slab_atoms_ang": ["S 1.37 0.79 -1.54", "S -2.78 0.53 -1.43", "S -0.93 -2.67 -1.43", "S 2.78 -2.49 -1.37", "S -0.76 3.66 -1.37", "Hf -0.73 -0.42 -2.90", "Hf -2.65 2.67 -2.89", "Hf 0.99 -3.63 -2.90", "Hf 2.86 -0.46 -3.11", "Hf 1.03 2.71 -3.11"]}, "reacted": {"shape": "planar", "distances_between_neighbours_ang": [2.6, 2.6, 2.71], "each_atom's_nearest_in_the_slab_ang": ["S 2.42, S 2.42, S 2.54", "S 2.36, S 2.40, S 2.50, S 2.62", "S 2.36, S 2.40, S 2.50, S 2.62"], "heights_over_the_clean_slab's_highest_atom_but_H_ang": [0.11, -0.41, -0.41], "slab_bonds_parted": {"Hf–S": 3}, "largest_move_of_a_slab_atom_but_H_ang": 1.21, "bader_charge_e": 1.52, "atoms'_Hirshfeld_moments_muB": [0.0, 0.0, 0.0], "moment_of_the_cell_muB": 0.0, "highest_filled_and_lowest_empty_level_on_the_mesh_from_the_vacuum_eV": [-5.17, -4.91], "distance_to_its_periodic_image_ang": 11.8, "atoms_from_its_middle_ang": ["W -1.25 -0.72 0.34", "W -0.05 1.53 -0.17", "W 1.30 -0.81 -0.17"], "nearest_slab_atoms_ang": ["S 2.20 1.27 0.48", "S -2.27 1.44 0.73", "S 0.11 -2.69 0.74", "S 2.02 -1.09 -2.54", "S 0.07 2.30 -2.55", "S -3.45 -1.99 0.31", "S 3.59 -1.99 0.27", "S 0.07 4.11 0.27", "Hf -0.24 -0.14 -2.35", "Hf -1.93 3.32 -1.24", "Hf 1.91 -3.33 -1.23", "Hf -1.65 -3.01 -1.26", "Hf -3.43 0.08 -1.26", "Hf 2.04 3.37 -1.24", "Hf 3.94 0.09 -1.24"]}}, "lone_adatom": {"binding_against_the_free_atom_eV": {"r²SCAN+rVV10": 4.34, "PBEsol": 5.68, "rev-vdW-DF2": 5.11}, "in_r²SCAN+rVV10": {"each_atom's_nearest_in_the_slab_ang": ["S 2.31, S 2.31, S 2.31"], "heights_over_the_clean_slab's_highest_atom_but_H_ang": [0.68], "largest_move_of_a_slab_atom_but_H_ang": 0.19, "bader_charge_e": 0.7, "atoms'_Hirshfeld_moments_muB": [0.0], "moment_of_the_cell_muB": 0.0, "highest_filled_and_lowest_empty_level_on_the_mesh_from_the_vacuum_eV": [-5.71, -4.64]}}, "free_atom's_unpaired_electrons": {"r²SCAN+rVV10": 6.0, "PBEsol": 6.0, "rev-vdW-DF2": 6.0, "HSE06+D3(BJ)": 6.0}, "bulk_metal_cohesive_energy_eV": {"r²SCAN+rVV10": 8.35, "PBEsol": 9.14, "rev-vdW-DF2": 8.73}, "clean_slab_in_r²SCAN+rVV10": {"band_edges_from_the_vacuum_on_a_3x3_mesh_through_Gamma_eV": [-6.71, -5.08]}, "other_runs": "Those of the lone adatom, the clean slab and the other references are in this pair's record of two atoms, and each smaller cluster's in its own.", "notes_on_the_results": {"doubts": ["With 2 and 3 W a reacted structure lies lower in r²SCAN+rVV10, so the intact ones that the energies use are only metastable.", "The program questioned the state or energy of the heaped cluster of 2 in HSE06+D3(BJ) (dispersion_reference_change)."]}, "run_times": ["relaxations with a learned potential, and not DFT, 4 runs (51 atoms): 1 to 15 s each on one shared H100.", "search for a cluster's structures on the learned potential PET-MAD-S v1.6.0 (51 atoms): 208 s on 8 vCPUs (AMD EPYC).", "search for a cluster's structures on the learned potential PET-OMat-S v1.0.0 (51 atoms): 310 s on 8 vCPUs (AMD EPYC).", "r²SCAN+rVV10 points of a first look at a cluster, in the DFT code, 13 runs (51 atoms): 204 to 814 s each on 8 vCPUs (AMD EPYC, AMD EPYC 9755, Intel Xeon).", "r²SCAN+rVV10 points of a first look at a cluster (first steps chosen on PET-MAD-S v1.6.0, corrected to them), in the DFT code, 4 runs (51 atoms): 197 to 1,177 s each on 8 vCPUs (AMD EPYC, Intel Xeon).", "r²SCAN+rVV10 points of a first look at a cluster (first steps chosen on PET-OMat-S v1.0.0, corrected to them), in the DFT code, 4 runs (51 atoms): 236 to 546 s each on 8 vCPUs (AMD EPYC, AMD EPYC 9755, Intel Xeon).", "r²SCAN+rVV10 points that relax a cluster, in the DFT code, 6 runs (51 atoms): 59 to 698 s each on 8 vCPUs (AMD EPYC, AMD EPYC 9755, Intel Xeon).", "r²SCAN+rVV10 points that relax a cluster (first steps chosen on PET-MAD-S v1.6.0, corrected to them), in the DFT code (51 atoms): 347 s on 8 vCPUs (Intel Xeon).", "r²SCAN+rVV10 points that relax a cluster, with the search for lower states, in the DFT code, 3 runs (51 atoms): 327 to 518 s each on 16 vCPUs (AMD EPYC, Intel Xeon).", "r²SCAN+rVV10 points that relax a cluster, with the search for lower states (first steps chosen on PET-MAD-S v1.6.0, corrected to them), in the DFT code (51 atoms): 1,183 s on 16 vCPUs (AMD EPYC).", "PBEsol points that relax a cluster, with the search for lower states, in the DFT code (51 atoms): 133 s on 16 vCPUs (AMD EPYC).", "rev-vdW-DF2 points that relax a cluster, with the search for lower states, in the DFT code (51 atoms): 204 s on 16 vCPUs (Intel Xeon).", "r²SCAN+rVV10 single points of a cluster lifted off its slab, with the search for lower states, in the DFT code, 2 runs (3 atoms): 197 to 730 s each on 8 vCPUs (AMD EPYC 9755, Intel Xeon).", "PBEsol points that relax a cluster, with the search for lower states (first steps chosen on PET-MAD-S v1.6.0, corrected to them), in the DFT code (51 atoms): 284 s on 16 vCPUs (Intel Xeon).", "rev-vdW-DF2 points that relax a cluster, with the search for lower states (first steps chosen on PET-MAD-S v1.6.0, corrected to them), in the DFT code (51 atoms): 1,070 s on 16 vCPUs (AMD EPYC 9755)."]}